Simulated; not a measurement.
{"property": "cleavage with guests", "host": "NiAl", "host_structure": "B2", "plane": "(1 1 0)", "guest": "W on Al sites", "coverage": "2.16 per nm², which is 1 in 4 of the plane's own cells", "series": ["The cleavage of B2 NiAl on (1 1 0), with guests on Al sites, 1 in 4 cells", "The cleavage of B2 NiAl on (1 1 0), with W on Al sites"], "definition": "The guests lie in an ordered sheet at the cut. The work of separation is the energy to part the crystal at a cut, per unit area, and so is the sum of the two new faces' energies. The rigid one moves the two sides apart with no atom relaxed, and the traction is its slope with the opening. The relaxed work's change for each guest is the guest's energy on the new face less that in the crystal, which is the segregation energy in Rice and Wang's theory of embrittlement. A negative one weakens the crystal. The number of guests is fixed, as in a fast fracture, and every cell is neutral. The relaxed work takes them from their lowest form in the crystal to their lowest on a face, and the rigid one parts the crystal as it has relaxed around them. The rigid values are those of one cut. The cut one layer further along, or one that leaves the guests on the other half, can be weaker. Other defects of the same atoms in the crystal, such as an interstitial guest beside a vacancy, weren't searched, and may be lower. The z axis is the plane's normal, so a slab's upper face is (1 1 0).", "method": "r²SCAN in VASP 6.6.1 (a patched build), on 56 sites that are 14.2 Å thick, in a cell of 7.01 × 7.01 Å at 71°, with about 12.5 Å of vacuum once they're apart. The learned potential PET-MAD ranked the plane's cuts, of which r²SCAN's lowest was taken, and searched the clean faces for a reconstruction in this cell. It then relaxed the guest from the faces' outermost Al sites, and from each sort of Al site in the crystal, in 22 relaxations. r²SCAN relaxed the lowest forms, and every value and structure here is DFT's. In the crystal the plane's lattice and the cell's lean were held, and its height relaxed on the coarser mesh, so the traction at no opening isn't quite zero. Moments were tried with the guest in the crystal and on a face. In the guest's relaxations, the host's own atoms were given moments only on a face whose clean form has some. Proposed forms in which a layer peels off were left out, since in a metastable crystal they begin another phase. So were clean faces on which the search's heat or hard shakes had put an atom on another element's site, or sunk one metal below another, which takes diffusion. The slab's middle, with 8 of its atoms, was held as in the crystal. The rest was relaxed on 15 k-points, and the energy is on 36 k-points, with Methfessel–Paxton smearing of 0.2 eV and, where its faces differ, a dipole correction. A relaxation had that only if the slab has a gap and its two vacuum levels differ by over 1 eV. The closed cell has the same points in the plane, and its cut was opened by lengthening its third vector, with fewer points along that as it opens, which can move the curve's tail by up to 3% of the work. All values are from plane waves to 600 eV and the PAW datasets Ni_sv_GW, Al and W_sv_GW. Stresses were corrected for the basis's Pulay stress. Moments, parallel on each face, were tried on any d elements among the atoms that lose bonds. A magnetic state is given if it's over 4 meV lower, so where moments are just setting in, a traction can be too high by a few per cent of the peak. PBEsol, RPBE and r²SCAN+rVV10 repeated the key energies, and the traction at r²SCAN's peak, as single points on its structures, strained to their own lattices, but for r²SCAN+rVV10, which is on r²SCAN's. The other functionals had the starting moments of r²SCAN's magnetic states, and tried no others. Bader's charges are from critic2. Neighbours are listed out to 3.02 Å, or to 1.22 times the nearest one's distance if that is more, and gaps are those on the k-mesh. There is no spin–orbit coupling, zero-point motion or temperature.", "known_errors": "Values of this sort haven't been checked against measurements. In a few tests, a finer k-mesh, a thicker slab or single points in a second code, our DFT code, moved a guest's change in the relaxed work by about 0.01 eV, or under 1% of its cell's work. A harder search of 9 random cases moved none by over 0.01 eV. Those forms are included, but a face, or a guest on a site, may have a lower one too. The changes in the rigid work and the traction depend far more on the guest's form, and on how it lies to the cut: with N in AlN, two equally low forms give the first as 0.0 and −1.0 eV. ", "change_in_the_relaxed_work_eV_per_guest": {"r2SCAN": 0.33, "PBEsol": 0.39, "RPBE": 0.36, "r2SCAN+rVV10": 0.4}, "agreement_on_that_change": "The methods agree on the sign. They span 0.07 eV, or 19% of their mean size.", "change_in_the_relaxed_work_percent": {"r2SCAN": 3.2, "PBEsol": 3.7, "RPBE": 4.1, "r2SCAN+rVV10": 3.4}, "change_in_the_rigid_work_eV_per_guest": {"r2SCAN": 0.29, "PBEsol": 0.36, "RPBE": 0.34, "r2SCAN+rVV10": 0.36}, "change_in_the_peak_traction_percent": {"r2SCAN": 2.4, "PBEsol": 3.0, "RPBE": 3.9, "r2SCAN+rVV10": 3.0}, "agreement_on_the_traction's_change": "The methods agree on the sign. They span 1.5 percentage points, or 49% of their mean size.", "relaxed_work_of_separation_J_per_m2": {"with_guests": {"r2SCAN": 3.67, "PBEsol": 3.76, "RPBE": 3.0, "r2SCAN+rVV10": 4.17}, "clean": {"r2SCAN": 3.55, "PBEsol": 3.62, "RPBE": 2.88, "r2SCAN+rVV10": 4.03}}, "peak_traction_GPa": {"with_guests": {"r2SCAN": 28.7, "PBEsol": 27.8, "RPBE": 23.7, "r2SCAN+rVV10": 29.9}, "clean": {"r2SCAN": 28.0, "PBEsol": 27.0, "RPBE": 22.9, "r2SCAN+rVV10": 29.0}}, "cut": {"bonds_broken_in_the_cell": "16 Ni–Al of 2.48 Å, 8 Ni–Ni of 2.86 Å, 8 Al–Al of 2.86 Å", "outermost_atoms": "4 Ni + 4 Al on both faces", "gap_between_its_atomic_planes_ang": 2.02}, "perfect_crystal_r2SCAN": {"space_group": "Pm-3m (221)", "conventional_cell_to_which_the_indices_refer": {"a_ang": 2.86}, "atoms": [{"element": "Ni", "neighbours_ang": "8 Al at 2.477, 6 Ni at 2.860", "bader_charge_e": -1.86}, {"element": "Al", "neighbours_ang": "8 Ni at 2.477, 6 Al at 2.860", "bader_charge_e": 1.86}]}, "guest_in_the_crystal_r2SCAN": {"distance_from_the_cut's_middle_ang": 1.02, "neighbours_ang": "4 Ni at 2.467, 4 Ni at 2.487, 6 Al at 2.886", "bader_charge_e": 0.38, "expansion_along_the_normal_on_the_coarser_mesh_ang": 0.05, "that_on_the_finer_mesh_estimated_from_its_remaining_stress_ang": 0.1, "starts_on_the_coarser_mesh": [{"start": "one of the search's", "ended": "as the one given"}], "structure": {"cell_ang": [[5.721, -4.045, 0.0], [5.721, 4.045, 0.0], [0.0, -2.023, 14.206]], "atoms_ang": ["Ni 0.000 2.023 1.034", "Al -1.430 0.017 1.033", "Ni -0.001 4.041 3.064", "Al -1.430 2.021 3.051", "Ni -0.001 6.069 5.073", "Al -1.430 4.043 5.079", "Ni -0.002 8.095 7.098", "Al -1.430 6.070 7.097", "Ni 0.003 10.114 9.120", "Al -1.430 8.093 9.125", "Ni -0.001 12.131 11.155", "Al -1.430 10.096 11.144", "Ni -0.002 14.148 13.192", "Ni 2.862 2.027 1.021", "Al 1.433 0.002 1.024", "Ni 2.858 4.044 3.057", "Al 1.426 2.021 3.056", "Ni 2.862 6.063 5.079", "Al 1.429 4.044 5.079", "Ni 2.861 8.090 7.104", "Al 1.429 6.069 7.097", "Ni 2.861 10.117 9.113", "Al 1.426 8.092 9.120", "Ni 2.860 12.135 11.142", "Al 1.433 10.111 11.152", "Ni 2.863 14.169 13.191", "Al 1.450 12.136 13.191", "Ni 5.719 2.027 1.021", "Al 4.291 -0.014 1.033", "Ni 5.724 4.044 3.057", "Al 4.291 2.021 3.053", "Ni 5.719 6.063 5.079", "Al 4.291 4.045 5.074", "Ni 5.720 8.090 7.104", "Al 4.291 6.068 7.103", "Ni 5.720 10.117 9.113", "Al 4.291 8.092 9.124", "Ni 5.721 12.135 11.142", "Al 4.291 10.127 11.144", "Ni 5.718 14.169 13.191", "Al 4.291 12.136 13.191", "Ni 8.581 2.023 1.034", "Al 7.149 0.002 1.024", "Ni 8.582 4.041 3.064", "Al 7.155 2.021 3.056", "Ni 8.582 6.069 5.073", "Al 7.153 4.044 5.079", "Ni 8.583 8.095 7.098", "Al 7.153 6.069 7.097", "Ni 8.579 10.114 9.120", "Al 7.155 8.092 9.120", "Ni 8.583 12.131 11.155", "Al 7.149 10.111 11.152", "Ni 8.584 14.148 13.192", "Al 7.131 12.136 13.191", "W -1.430 12.136 13.191"]}}, "guest_on_a_face_r2SCAN": {"face": "upper", "height_over_the_host's_outermost_atom_ang": -0.07, "neighbours_ang": "6 Ni at 2.465, 2 Al at 2.852, 2 Al at 2.935", "bader_charge_e": 0.37, "work_function_eV": {"upper_face": 4.77, "lower_face": 4.84}, "starts_on_the_coarser_mesh": [{"start": "one of the search's", "ended": "as the one given"}], "structure": {"cell_ang": [[5.721, -4.045, 0.0], [5.721, 4.045, 0.0], [0.0, 0.0, 24.6]], "atoms_ang": ["Ni 0.002 2.019 6.356", "Al -1.431 0.000 6.175", "Ni 0.000 4.045 8.302", "Al -1.431 2.023 8.260", "Ni 0.000 6.076 10.279", "Al -1.431 4.045 10.301", "Ni 0.000 8.090 12.318", "Al -1.431 6.068 12.318", "Ni -0.003 10.097 14.343", "Al -1.431 8.090 14.354", "Ni -0.049 12.136 16.423", "Al -1.431 10.074 16.370", "Ni -0.009 14.147 18.313", "Ni 2.858 2.026 6.356", "Al 1.435 0.000 6.169", "Ni 2.857 4.045 8.294", "Al 1.430 2.023 8.262", "Ni 2.860 6.060 10.279", "Al 1.427 4.045 10.301", "Ni 2.860 8.090 12.318", "Al 1.430 6.068 12.318", "Ni 2.862 10.129 14.343", "Al 1.443 8.090 14.344", "Ni 2.809 12.136 16.362", "Al 1.430 10.113 16.369", "Ni 2.869 14.170 18.313", "Al 1.420 12.136 18.532", "Ni 5.723 2.026 6.356", "Al 4.290 0.000 6.180", "Ni 5.724 4.045 8.294", "Al 4.290 2.022 8.260", "Ni 5.721 6.060 10.279", "Al 4.290 4.045 10.297", "Ni 5.721 8.090 12.318", "Al 4.290 6.068 12.318", "Ni 5.718 10.129 14.343", "Al 4.290 8.090 14.349", "Ni 5.772 12.136 16.362", "Al 4.290 10.152 16.370", "Ni 5.712 14.170 18.313", "Al 4.290 12.136 18.461", "Ni 8.578 2.019 6.356", "Al 7.146 0.000 6.169", "Ni 8.581 4.045 8.302", "Al 7.151 2.023 8.262", "Ni 8.581 6.076 10.279", "Al 7.154 4.045 10.301", "Ni 8.581 8.090 12.318", "Al 7.151 6.068 12.318", "Ni 8.583 10.097 14.343", "Al 7.137 8.090 14.344", "Ni 8.630 12.136 16.423", "Al 7.151 10.113 16.369", "Ni 8.590 14.147 18.313", "Al 7.160 12.136 18.532", "W -1.431 12.136 18.459"]}}, "clean_slab_r2SCAN": {"work_function_eV": 4.87, "largest_move_from_the_crystal's_sites_ang": 0.11}, "rigid_opening_with_guests_r2SCAN": {"columns": ["opening_ang", "energy_J_per_m2", "traction_GPa"], "rows": ["0 | 0.0 | -1.18", "0.25 | 0.326 | 22.3", "0.45 | 0.842 | 28.2", "0.53 | 1.071 | 28.7", "0.65 | 1.413 | 28.0", "0.9 | 2.077 | 24.7", "1.4 | 3.008 | 13.4", "2.2 | 3.587 | 3.92", "apart | 3.844 | –"]}, "rigid_opening_clean_r2SCAN": {"columns": ["opening_ang", "energy_J_per_m2", "traction_GPa"], "rows": ["0 | 0.0 | 0.17", "0.25 | 0.322 | 21.9", "0.45 | 0.831 | 27.7", "0.52 | 1.025 | 28.0", "0.65 | 1.386 | 27.3", "0.9 | 2.027 | 23.4", "1.4 | 2.935 | 13.7", "2.2 | 3.5 | 3.41", "apart | 3.744 | –"]}, "run_times": ["r²SCAN relaxation of the crystal, in VASP (2 atoms): 230 s on 16 vCPUs (AMD EPYC).", "a search of cuts and their faces on the learned potential PET-MAD (14 atoms): 77 s on 16 vCPUs (AMD EPYC).", "r²SCAN relaxation of a slab, in VASP (14 atoms): 1,736 s on 16 vCPUs (AMD EPYC).", "r²SCAN trial of moments, in VASP (14 atoms): 523 s on 16 vCPUs (AMD EPYC).", "r²SCAN relaxation of a slab, from a shake, in VASP (14 atoms): 1,610 s on 16 vCPUs (AMD EPYC).", "a search of faces in a wider cell on the learned potential PET-MAD (56 atoms): 253 s on 16 vCPUs (Intel Xeon).", "r²SCAN relaxation of a slab, in VASP, 3 runs (56 atoms): 1,291 to 5,282 s each on 32 vCPUs (AMD EPYC).", "r²SCAN trial of moments, in VASP, 3 runs (56 atoms): 4,052 to 6,891 s each on 32 vCPUs (AMD EPYC, Intel Xeon).", "r²SCAN relaxation of a slab, from a shake, in VASP (56 atoms): 6,139 s on 32 vCPUs (AMD EPYC).", "a search of a guest's sites on the learned potential PET-MAD (56 atoms): 97 s on 16 vCPUs (Intel Xeon).", "r²SCAN single point of the closed cell, in VASP, 3 runs (56 atoms): 1,421 to 3,971 s each on 32 vCPUs (AMD EPYC).", "r²SCAN single point of a slab, in VASP, 4 runs (56 atoms): 3,327 to 17,061 s each on 32 vCPUs (AMD EPYC, Intel Xeon).", "r²SCAN single point of a partly opened cut, in VASP, 14 runs (56 atoms): 2,170 to 10,158 s each on 32 vCPUs (AMD EPYC, Intel Xeon).", "PBEsol relaxation of the crystal, in VASP (2 atoms): 21 s on 16 vCPUs (AMD EPYC).", "PBEsol single point of the closed cell, in VASP, 2 runs (56 atoms): 3,093 to 3,331 s each on 32 vCPUs (AMD EPYC, Intel Xeon).", "PBEsol single point of a slab, in VASP, 4 runs (56 atoms): 1,531 to 3,369 s each on 32 vCPUs (AMD EPYC).", "PBEsol single point of a partly opened cut, in VASP, 2 runs (56 atoms): 1,914 to 3,342 s each on 32 vCPUs (AMD EPYC).", "RPBE relaxation of the crystal, in VASP (2 atoms): 35 s on 16 vCPUs (AMD EPYC).", "RPBE single point of the closed cell, in VASP, 2 runs (56 atoms): 1,835 to 3,346 s each on 32 vCPUs (AMD EPYC, Intel Xeon).", "RPBE single point of a slab, in VASP, 4 runs (56 atoms): 2,106 to 3,509 s each on 32 vCPUs (AMD EPYC).", "RPBE single point of a partly opened cut, in VASP, 2 runs (56 atoms): 2,249 to 3,669 s each on 32 vCPUs (AMD EPYC).", "r²SCAN+rVV10 single point of the closed cell, in VASP, 2 runs (56 atoms): 1,613 to 4,018 s each on 32 vCPUs (AMD EPYC).", "r²SCAN+rVV10 single point of a slab, in VASP, 4 runs (56 atoms): 2,456 to 4,773 s each on 32 vCPUs (AMD EPYC, Intel Xeon).", "r²SCAN+rVV10 single point of a partly opened cut, in VASP, 2 runs (56 atoms): 2,231 to 10,557 s each on 32 vCPUs (AMD EPYC, Intel Xeon).", "r²SCAN relaxation of the crystal with its guest, in VASP (56 atoms): 3,173 s on 32 vCPUs (AMD EPYC)."]}